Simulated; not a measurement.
{"series": "The Σ17 (410)[001] symmetric tilt boundary in CsCl type crystals", "what_changes": "the crystal", "about": "These values are gathered from the members' own records, and the series may have further members that aren't given here. A pair of members is compared in the methods that have both. The methods disagree on it if two put it in opposite orders, each by more than any stated margin, and it's otherwise too close to tell if one is within that margin. Signs are counted likewise. A percentage is null where the mean size is within the margin. Agreement between methods doesn't show that they're right.", "quantities": [{"quantity": "the boundary's energy, in J/m²", "methods_and_checks": [{"for": ["CoAl"], "about": "DFT at 0 K in the DFT code, on the lowest form that a search with potentials found, but for any that was set aside. The boundary has the crystal's own composition. The parted faces keep the boundary's repeat, with no larger reconstruction, and may keep part of the boundary. A larger repeat or a further search may find a weaker cut. Our energies of conducting compounds' boundaries have no lab check, as we found no usable measurement."}, {"for": ["NiAl", "RuAl"], "about": "DFT at 0 K in the DFT code, on the lowest form that a search with potentials found, but for any that was set aside. r²SCAN relaxed it, and PBEsol and RPBE are single points, scaled to their own bulk volumes. The boundary has the crystal's own composition. The parted faces keep the boundary's repeat, with no larger reconstruction, and may keep part of the boundary. A larger repeat or a further search may find a weaker cut. Our energies of conducting compounds' boundaries have no lab check, as we found no usable measurement."}, {"for": ["RhAl"], "about": "DFT at 0 K in the DFT code, on the lowest form that a search with potentials found, but for any that was set aside. r²SCAN relaxed it, and PBEsol and RPBE are single points, scaled to their own bulk volumes. The boundary has the crystal's own composition. The parted faces keep the boundary's repeat, or a small multiple of it, with no larger reconstruction, and may keep part of the boundary. A larger repeat or a further search may find a weaker cut. Our energies of conducting compounds' boundaries have no lab check, as we found no usable measurement."}], "members": [{"member": "CoAl"}, {"member": "NiAl", "r²SCAN": 1.219, "PBEsol": 1.155, "RPBE": 1.007}, {"member": "RhAl", "r²SCAN": 1.532, "PBEsol": 1.499, "RPBE": 1.311}, {"member": "RuAl", "note": "Few or none of the search's random starts led straight to this form, so a lower one may well exist.", "r²SCAN": 1.446, "PBEsol": 1.477, "RPBE": 1.313}]}, {"quantity": "the work of separation, in J/m²", "methods_and_checks": [{"for": ["CoAl"], "about": "DFT at 0 K in the DFT code, on the lowest form that a search with potentials found, but for any that was set aside. The boundary has the crystal's own composition. The parted faces keep the boundary's repeat, with no larger reconstruction, and may keep part of the boundary. A larger repeat or a further search may find a weaker cut. Our energies of conducting compounds' boundaries have no lab check, as we found no usable measurement."}, {"for": ["NiAl", "RuAl"], "about": "DFT at 0 K in the DFT code, on the lowest form that a search with potentials found, but for any that was set aside. r²SCAN relaxed it, and PBEsol and RPBE are single points, scaled to their own bulk volumes. The boundary has the crystal's own composition. The parted faces keep the boundary's repeat, with no larger reconstruction, and may keep part of the boundary. A larger repeat or a further search may find a weaker cut. Our energies of conducting compounds' boundaries have no lab check, as we found no usable measurement."}, {"for": ["RhAl"], "about": "DFT at 0 K in the DFT code, on the lowest form that a search with potentials found, but for any that was set aside. r²SCAN relaxed it, and PBEsol and RPBE are single points, scaled to their own bulk volumes. The boundary has the crystal's own composition. The parted faces keep the boundary's repeat, or a small multiple of it, with no larger reconstruction, and may keep part of the boundary. A larger repeat or a further search may find a weaker cut. Our energies of conducting compounds' boundaries have no lab check, as we found no usable measurement."}], "members": [{"member": "CoAl"}, {"member": "NiAl", "r²SCAN": 3.59, "PBEsol": 3.74, "RPBE": 2.94}, {"member": "RhAl", "r²SCAN": 3.44, "PBEsol": 3.66, "RPBE": 2.84}, {"member": "RuAl", "note": "Few or none of the search's random starts led straight to this form, so a lower one may well exist.", "r²SCAN": 3.63, "PBEsol": 3.94, "RPBE": 3.19}]}, {"quantity": "the excess volume, in Å³/Å²", "methods_and_checks": [{"for": ["CoAl"], "about": "DFT at 0 K in the DFT code, on the lowest form that a search with potentials found, but for any that was set aside. The boundary has the crystal's own composition. The parted faces keep the boundary's repeat, with no larger reconstruction, and may keep part of the boundary. A larger repeat or a further search may find a weaker cut. Our energies of conducting compounds' boundaries have no lab check, as we found no usable measurement."}, {"for": ["NiAl", "RuAl"], "about": "DFT at 0 K in the DFT code, on the lowest form that a search with potentials found, but for any that was set aside. r²SCAN relaxed it, and PBEsol and RPBE are single points, scaled to their own bulk volumes. The boundary has the crystal's own composition. The parted faces keep the boundary's repeat, with no larger reconstruction, and may keep part of the boundary. A larger repeat or a further search may find a weaker cut. Our energies of conducting compounds' boundaries have no lab check, as we found no usable measurement."}, {"for": ["RhAl"], "about": "DFT at 0 K in the DFT code, on the lowest form that a search with potentials found, but for any that was set aside. r²SCAN relaxed it, and PBEsol and RPBE are single points, scaled to their own bulk volumes. The boundary has the crystal's own composition. The parted faces keep the boundary's repeat, or a small multiple of it, with no larger reconstruction, and may keep part of the boundary. A larger repeat or a further search may find a weaker cut. Our energies of conducting compounds' boundaries have no lab check, as we found no usable measurement."}], "members": [{"member": "CoAl"}, {"member": "NiAl", "r²SCAN": 0.36}, {"member": "RhAl", "r²SCAN": 0.43}, {"member": "RuAl", "note": "Few or none of the search's random starts led straight to this form, so a lower one may well exist.", "r²SCAN": 0.29}]}]}